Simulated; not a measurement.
{"material": "Im-3m V(111) on P6₃/mmc WS₂(0001)", "family": "metals on semiconductors and insulators", "design": {"substrate": "WS2", "film": "V", "fit": 1}, "method": "One abrupt interface between two stoichiometric slabs in vacuum, at 0 K, with the film strained to the substrate. Indices are on the axes of each space group's standard setting. Each crystal was relaxed beforehand in r²SCAN+rVV10 in VASP. The learned potential PET-MAD ranked its faces and endings, and with D3 chose the arrangement, and but for magnetic metals and some other magnets set the film's thinning and inner displacements and each slab's far face, which DFT holds as they are. r²SCAN+rVV10 in our DFT code (PAW, 480 eV, dipole correction) relaxed up to 6 Å on each side of the interface, and the same atoms of each slab alone, for up to three pairs of endings. The values are those of the pair with the highest work of separation less the cost of its two cuts, which is the potential's less what the bare slabs gain in DFT. Band edges are those of the unstrained bulk crystals in HSE06, plus any spin–orbit shift from r²SCAN in VASP, lined up by the atoms' potentials in each slab's middle, and followed to the interface along any field there.", "check_against_measurements": {"summary": "The barriers were compared with published measurements on 249 pairs, whatever face was measured and with a pair's two barriers related by its measured gap, and were 0.45 eV off for electrons and 0.53 for holes (root mean square), with the largest misses on wide gaps. Their differences between two substrates under one metal beat predicting none, though for electrons only narrowly without the gaps of over 5 eV, but those between two metals on one substrate didn't: they were 0.44 eV off against 0.38, though 70% of those measured at 0.2 eV or more had the right sign. The works were compared with those of 62 pairs, mostly from liquid drops on ceramics or glass and then raised by 28% (the median by which the solid metals' calculated surface energies exceed their liquids' measured surface tensions), and were 0.76 J/m² too high on average, most of all on nitrides, SiC and diamond, and their differences were worse than predicting none (1.04 against 0.54 J/m²). The dipole is unchecked. Where two metals' barriers were calculated to differ by 0.65 eV or more, the measured difference was typically a third of that, so a ranking of metals is the calculation's, and may not hold in real contacts. The 25 electron barriers that were calculated at 0.6 eV or less, with 1.5 eV or more for holes, were 0.5 eV too low on average. About a fifth of the library was added after this comparison: most of its magnets, ordered alloys and semimetals, every crystal of over 24 atoms, and those with Pr, Nd or a noble gas. Eleven electron barriers with those metals, seven of them Cr's, were then 0.77 eV off, or 0.43 without Cr on BN, which was 2.2 eV too low. Three more were stopped unfinished.", "properties": {"electron barrier": {"bar": "missed, with an error in a change of substrate of 0.63 eV, against a bar of 0.40 and 1.31 for predicting no change", "least_change_taken_as_resolved": "0.65 eV"}, "hole barrier": {"bar": "missed, with an error in a change of substrate of 0.80 eV, against a bar of 0.40 and 1.71 for predicting no change", "least_change_taken_as_resolved": "0.8 eV"}}, "failed": {"a barrier's change between two metals on one substrate": "an error of 0.44 eV, against a bar of 0.40 and 0.38 for predicting no change", "work of separation": "an error in a change of 1.04 J/m², against a bar of 0.45 and 0.54 for predicting no change"}}, "known_limit": "Against measurements of liquid metals on crystals with a gap, this method's works of separation did worse than predicting no change. They are those of ideal, clean faces, and can be many times the measured ones, above all on diamond, SiC and nitrides.", "warnings": ["V is taken to have no magnetic order, and so has no spin here, whether or not r²SCAN would give it a moment.", "Nothing tests how far the two crystals would react in time, or whether this interface could be grown. Other faces, endings or oxygen contents can give very different values."], "substrate": {"formula": "WS2", "space_group": "P6_3/mmc", "lattice_lengths_A": [3.167, 3.167, 12.419], "face": "(0001)", "cells_in_the_ending": 1, "outer_planes_before_relaxing": "S, W at 1.6 Å", "on_the_relaxed_bare_face": "each element's outermost atom lies at a depth of 0.0 Å for S and 1.6 Å for W", "hse06_gap_eV": 1.5, "r2scan_rvv10_gap_without_spin_orbit_coupling_eV": 1.11, "spin_orbit_coupling_included": true, "bare_ionisation_energy_eV": 5.46, "bare_electron_affinity_eV": 3.95}, "film": {"formula": "V", "space_group": "Im-3m", "lattice_lengths_A": [2.979, 2.979, 2.979], "face": "(111)", "cells_in_the_ending": 1, "outer_planes_before_relaxing": "V, V at 0.9 Å, V at 1.7 Å, V at 2.6 Å", "note": "The lattice lengths are the unstrained crystal's, and the bare levels the strained film's.", "bare_work_function_eV": 3.82}, "fit": "4 cells of V(111) on 7 of WS₂(0001), with [01-1] along [5-4-10], in 60.8 Å² and 140 atoms; the film is strained by −0.5% and −0.5% in the plane and +0.9% along its normal", "values": {"electron_barrier_eV": 0.63, "hole_barrier_eV": 0.88, "work_of_separation_J_per_m2": 1.58, "shortest_distance_across_A": 2.25, "interface_dipole_eV": -0.76}, "standard_errors": {}, "definitions": {"electron_barrier_eV": "The substrate's conduction edge less the Fermi level.", "hole_barrier_eV": "The Fermi level less the substrate's valence edge.", "work_of_separation_J_per_m2": "The energy to part the interface into two relaxed slabs, with the film still strained.", "shortest_distance_across_A": "The shortest distance between an atom of the substrate and one of the film.", "interface_dipole_eV": "How far joining raises the film's levels against the substrate's, from where a common vacuum level puts them."}, "search": ["the learned potential PET-MAD, with D3's dispersion, relaxed 32 placings, and has a work of separation of 2.06 J/m² for this one", "WS₂ ends, before relaxing and in one cell of its face, in S, W at 1.6 Å"], "other_endings": [], "bonding": "shortest distance across 2.25 Å (V–S, the film's atom first); contacts within 1.17 times their covalent radii and 0.7 Å of both atoms' shortest: V–S 26.3 per nm² at 2.25–2.95 Å", "structure": {"cell_A": [[-1.584, 8.229, 0.0], [-6.335, -5.486, 0.0], [0.0, 0.0, 48.0]], "symbols": "S W S S W S S W S S W S S W S S W S S W S S W S S W S S W S S W S S W S S W S S W S S W S S W S S W S S W S S W S S W S S W S S W S S W S S W S S W S S W S S W S S W S V V V V V V V V V V V V V V V V V V V V V V V V V V V V V V V V V V V V V V V V V V V V V V V V V V V V V V V V", "substrate_atoms": 84, "positions_from_the_learned_potential_A": [[-3.17, -1.83, 6.91], [-4.75, -0.92, 8.47], [-3.17, -1.83, 10.03], [-4.75, -0.91, 13.08], [-3.17, -1.83, 14.64], [-4.75, -0.91, 16.21], [-3.17, -1.83, 19.29], [-4.75, -0.91, 20.85], [-3.17, -1.83, 22.42], [-4.8, -0.92, 25.49], [-3.17, -1.81, 26.96], [-4.76, -1.08, 28.73], [-4.75, 0.91, 6.91], [-6.34, 1.83, 8.47], [-4.75, 0.91, 10.03], [-6.33, 1.83, 13.08], [-4.75, 0.91, 14.64], [-6.33, 1.83, 16.21], [-4.75, 0.91, 19.29], [-6.33, 1.83, 20.85], [-4.75, 0.91, 22.42], [-6.31, 1.79, 25.49], [-4.72, 0.87, 27.06], [-6.19, 1.92, 28.73], [-1.58, 0.91, 6.91], [-3.17, 1.83, 8.47], [-1.58, 0.91, 10.03], [-3.17, 1.83, 13.08], [-1.58, 0.91, 14.64], [-3.17, 1.83, 16.21], [-1.58, 0.91, 19.29], [-3.17, 1.83, 20.85], [-1.58, 0.91, 22.42], [-3.21, 1.81, 25.41], [-1.59, 0.92, 26.91], [-3.06, 1.88, 28.56], [-3.17, 3.66, 6.91], [-4.75, 4.57, 8.47], [-3.17, 3.66, 10.03], [-4.75, 4.57, 13.08], [-3.17, 3.66, 14.64], [-4.75, 4.57, 16.21], [-3.17, 3.66, 19.29], [-4.75, 4.57, 20.85], [-3.17, 3.66, 22.42], [-4.75, 4.57, 25.41], [-3.16, 3.66, 26.96], [-4.75, 4.58, 28.44], [-6.33, 3.66, 6.91], [-6.34, -3.66, 8.47], [-6.33, 3.66, 10.03], [-6.33, -3.66, 13.08], [-6.33, 3.66, 14.64], [-6.33, -3.66, 16.21], [-6.33, 3.66, 19.29], [-6.33, -3.66, 20.85], [-6.33, 3.66, 22.42], [-6.33, -3.62, 25.42], [-6.34, 3.65, 26.96], [-6.35, -3.76, 28.55], [-6.33, -1.83, 6.91], [-1.58, 4.57, 8.47], [-6.33, -1.83, 10.03], [-1.58, 4.57, 13.08], [-6.33, -1.83, 14.64], [-1.58, 4.57, 16.21], [-6.33, -1.83, 19.29], [-1.58, 4.57, 20.85], [-6.33, -1.83, 22.42], [-1.57, 4.62, 25.49], [-6.4, -1.83, 27.06], [-1.73, 4.66, 28.73], [-1.58, 6.4, 6.91], [-1.58, -0.92, 8.47], [-1.58, 6.4, 10.03], [-1.58, -0.91, 13.08], [-1.58, 6.4, 14.64], [-1.58, -0.91, 16.21], [-1.58, 6.4, 19.29], [-1.58, -0.91, 20.85], [-1.58, 6.4, 22.42], [-1.55, -0.94, 25.42], [-1.57, 6.46, 27.06], [-1.68, -0.84, 28.56], [-4.76, -1.81, 41.09], [-4.75, 4.59, 40.3], [-2.38, -1.36, 39.71], [-4.76, -1.81, 38.77], [-0.8, 3.22, 37.89], [-2.39, -1.36, 37.01], [-4.77, -1.81, 36.16], [-4.77, 4.59, 35.33], [-2.38, -1.33, 34.44], [-4.77, -1.77, 33.61], [-4.77, 4.58, 32.93], [-2.39, -1.34, 31.81], [-4.68, -1.72, 31.07], [-4.77, 4.58, 30.7], [-2.38, 5.05, 41.09], [-0.8, 3.22, 40.3], [-6.34, 0.02, 39.71], [-2.39, 5.05, 38.77], [-4.76, 4.59, 37.89], [-6.35, 0.02, 37.01], [-2.39, 5.04, 36.16], [-0.8, 3.2, 35.3], [-6.35, 0.01, 34.47], [-2.35, 5.02, 33.61], [-0.76, 3.16, 32.67], [-6.35, 0.0, 31.9], [-2.34, 4.91, 31.07], [-6.79, -2.19, 30.18], [-5.55, 2.3, 41.09], [-3.96, 0.47, 40.3], [-3.17, 2.76, 39.71], [-5.55, 2.3, 38.77], [-1.6, 7.33, 37.89], [-3.18, 2.76, 37.01], [-5.56, 2.3, 36.16], [-3.97, 0.48, 35.3], [-3.16, 2.73, 34.44], [-5.6, 2.27, 33.61], [-3.96, 0.53, 32.67], [-3.16, 2.74, 31.81], [-5.69, 2.31, 31.07], [-4.23, 0.72, 30.18], [-1.59, 0.93, 41.09], [-1.59, 7.33, 40.3], [-5.55, -4.1, 39.71], [-1.59, 0.93, 38.77], [-3.97, 0.47, 37.89], [-5.56, -4.1, 37.01], [-1.6, 0.93, 36.16], [-1.61, 7.33, 35.3], [-5.59, -4.11, 34.44], [-1.6, 0.92, 33.45], [-1.66, 7.3, 32.67], [-5.58, -4.12, 31.81], [-1.6, 0.92, 30.7], [-1.68, 6.96, 30.17]], "relaxed_positions_A": [[-3.17, -1.83, 6.91], [-4.75, -0.92, 8.47], [-3.17, -1.83, 10.03], [-4.75, -0.91, 13.08], [-3.17, -1.83, 14.64], [-4.75, -0.91, 16.21], [-3.17, -1.83, 19.29], [-4.75, -0.91, 20.85], [-3.17, -1.83, 22.42], [-4.8, -0.88, 25.56], [-3.16, -1.81, 27.0], [-4.74, -1.06, 28.82], [-4.75, 0.91, 6.91], [-6.34, 1.83, 8.47], [-4.75, 0.91, 10.03], [-6.33, 1.83, 13.08], [-4.75, 0.91, 14.64], [-6.33, 1.83, 16.21], [-4.75, 0.91, 19.29], [-6.33, 1.83, 20.85], [-4.75, 0.91, 22.42], [-6.31, 1.79, 25.57], [-4.7, 0.92, 27.13], [-6.19, 1.93, 28.85], [-1.58, 0.91, 6.91], [-3.17, 1.83, 8.47], [-1.58, 0.91, 10.03], [-3.17, 1.83, 13.08], [-1.58, 0.91, 14.64], [-3.17, 1.83, 16.21], [-1.58, 0.91, 19.29], [-3.17, 1.83, 20.85], [-1.58, 0.91, 22.42], [-3.21, 1.84, 25.44], [-1.57, 0.93, 26.92], [-3.02, 1.88, 28.58], [-3.17, 3.66, 6.91], [-4.75, 4.57, 8.47], [-3.17, 3.66, 10.03], [-4.75, 4.57, 13.08], [-3.17, 3.66, 14.64], [-4.75, 4.57, 16.21], [-3.17, 3.66, 19.29], [-4.75, 4.57, 20.85], [-3.17, 3.66, 22.42], [-4.74, 4.58, 25.43], [-3.16, 3.67, 27.0], [-4.74, 4.59, 28.49], [-6.33, 3.66, 6.91], [-6.34, -3.66, 8.47], [-6.33, 3.66, 10.03], [-6.33, -3.66, 13.08], [-6.33, 3.66, 14.64], [-6.33, -3.66, 16.21], [-6.33, 3.66, 19.29], [-6.33, -3.66, 20.85], [-6.33, 3.66, 22.42], [-6.3, -3.59, 25.44], [-6.32, 3.67, 27.0], [-6.36, -3.77, 28.57], [-6.33, -1.83, 6.91], [-1.58, 4.57, 8.47], [-6.33, -1.83, 10.03], [-1.58, 4.57, 13.08], [-6.33, -1.83, 14.64], [-1.58, 4.57, 16.21], [-6.33, -1.83, 19.29], [-1.58, 4.57, 20.85], [-6.33, -1.83, 22.42], [-1.54, 4.63, 25.56], [-6.36, -1.85, 27.12], [-1.72, 4.66, 28.85], [-1.58, 6.4, 6.91], [-1.58, -0.92, 8.47], [-1.58, 6.4, 10.03], [-1.58, -0.91, 13.08], [-1.58, 6.4, 14.64], [-1.58, -0.91, 16.21], [-1.58, 6.4, 19.29], [-1.58, -0.91, 20.85], [-1.58, 6.4, 22.42], [-1.54, -0.95, 25.44], [-1.59, 6.46, 27.12], [-1.68, -0.8, 28.58], [-4.79, -1.9, 41.16], [-4.79, 4.5, 40.37], [-2.41, -1.45, 39.78], [-4.8, -1.91, 38.84], [-0.84, 3.12, 37.96], [-2.42, -1.45, 37.08], [-4.8, -1.91, 36.23], [-4.79, 4.52, 35.4], [-2.4, -1.35, 34.54], [-4.77, -1.79, 33.72], [-4.76, 4.58, 33.01], [-2.37, -1.34, 31.94], [-4.68, -1.66, 31.14], [-4.8, 4.56, 30.79], [-2.41, 4.95, 41.16], [-0.83, 3.12, 40.37], [-6.37, -0.08, 39.78], [-2.42, 4.95, 38.84], [-4.8, 4.49, 37.96], [-6.38, -0.08, 37.08], [-2.42, 4.95, 36.23], [-0.81, 3.14, 35.39], [-6.37, -0.02, 34.56], [-2.36, 5.0, 33.72], [-0.75, 3.17, 32.79], [-6.36, 0.01, 31.99], [-2.33, 4.91, 31.15], [-6.69, -2.29, 30.23], [-5.58, 2.21, 41.16], [-4.0, 0.38, 40.37], [-3.21, 2.67, 39.78], [-5.59, 2.21, 38.84], [-1.63, 7.24, 37.96], [-3.21, 2.66, 37.08], [-5.59, 2.21, 36.23], [-3.99, 0.43, 35.41], [-3.16, 2.71, 34.55], [-5.61, 2.27, 33.74], [-3.98, 0.53, 32.8], [-3.18, 2.74, 31.95], [-5.71, 2.29, 31.17], [-4.19, 0.86, 30.21], [-1.62, 0.84, 41.16], [-1.62, 7.24, 40.37], [-5.58, -4.19, 39.78], [-1.63, 0.84, 38.84], [-4.0, 0.38, 37.96], [-5.59, -4.19, 37.08], [-1.63, 0.84, 36.23], [-1.64, 7.27, 35.39], [-5.6, -4.14, 34.54], [-1.6, 0.91, 33.55], [-1.66, 7.28, 32.79], [-5.58, -4.09, 31.92], [-1.61, 0.92, 30.92], [-1.8, 6.91, 30.21]], "largest_force_eV_per_A": 0.06}, "run_times": ["structure search with the learned potential PET-MAD and D3 (140 atoms): 187 s on 16 vCPUs (AMD EPYC).", "r²SCAN+rVV10 potentials and edges of a bulk crystal in our DFT code (6 atoms): 7 s on 16 vCPUs (AMD EPYC).", "HSE06 band edges of a bulk crystal in our DFT code (6 atoms): 10 s on 16 vCPUs (AMD EPYC).", "r²SCAN+rVV10 relaxation of a slab in our DFT code, 3 runs (56 to 140 atoms): 23 to 350 s each on 16 vCPUs (AMD EPYC).", "r²SCAN+rVV10 single point of a slab in our DFT code (140 atoms): 328 s on 60 vCPUs (AMD EPYC).", "r²SCAN+rVV10 single point of a slab in our DFT code, 2 runs (56 to 84 atoms): 148 to 150 s each on 16 vCPUs (AMD EPYC)."]}